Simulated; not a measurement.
{"film": "amorphous In–Ga–Zn oxide (In:Ga:Zn = 1:3:6)", "defect": "one H in an oxygen vacancy", "series": "Single H atoms in oxygen vacancies in amorphous In–Ga–Zn oxide (In:Ga:Zn = 1:3:6), from site to site", "method": "Plane-wave PAW DFT in our DFT code, at the one k-point (¼, ¼, ¼) and at the film's own fixed lattice. r²SCAN found the structures, with the middle of a smooth cutoff at 330 eV in the searches and then at 540 eV. HSE06, DD-PBE0 and HISS are single points at those structures, at 510 eV. DD-PBE0 has 1/ε∞ = 0.288 of exact exchange, by the film's calculated ε∞, and HISS is a double range-separated hybrid. An even number of electrons was relaxed without spin, and then tested for a lower magnetic state in r²SCAN, but in the hybrids only at saddles with a narrow gap. \"HSE06, relaxed\" is no single point, but has each structure converged again in HSE06. At each charge DFT relaxed starting structures about the site, and for a full shell that stayed there a learned potential proposed more. The lowest form at the site was taken, which needn't be the lowest in the cell. Where hops were searched, it then settled, step by step, into any lower minimum that it reaches with its electrons kept, either over less than 0.2 eV or, if that minimum is no hop away, by a way no higher than its lowest hop. Values are for the settled form unless they say otherwise. Only forms with the H on metal were searched, and a hydroxyl beside trapped electrons may lie lower. Further electrons count as the defect's if a metal within 4.2 Å of the H has a good share of them, so their trap may be a new bond beside it. Some starts at −1 moved metals or an O by 1 to 3 Å to make room for one, and how fast such a form arises is unknown. The learned potential followed up only the first round of those starts, and only where that gave a new or lower form. A hop moves an O or H by over 1.5 Å to another site, or changes what an H is bonded to. It keeps any trapped electrons at every minimum and saddle on its way, and in r²SCAN has a barrier back of at least 0.15 eV. Its barrier is r²SCAN's highest saddle over the start, with no zero-point energy or correction for images. Where it has several, those within 0.1 eV of that one were tested too, and some lower ones, as where its prefactor is large. Its rate adds the waiting time over any of them that lengthens the wait by a quarter or more in some method. An untested one may still be the slowest. A rate is along that one way, and counts no time in any minimum but the start. A hop's end may fall further. A single hop may be undone, so these aren't the activation energies of diffusion. Climbing-image nudged elastic bands (NEBs) ran towards the likeliest neighbouring minima. A saddle was sought at each hump, and any that converged was relaxed down both sides, until saddles, or NEBs with no hump, joined the two ends, or a few rounds had run. The lowest hops found are given, with each sort of end in turn. Rates are from harmonic transition-state theory with quantum modes and no thermal expansion, times Skodje and Truhlar's tunnelling factor for a parabolic barrier. A prefactor is one saddle's rate divided by exp(−barrier/kT), so it includes the zero-point energy, which the barrier leaves out. Every method's rate has r²SCAN's prefactor, in which any other mode within 15 cm⁻¹ of zero counts as 15. The modes are the whole cell's, at the lower cutoff. Structures and charges are r²SCAN's. In, Ga and Zn count as bonded to O within 2.65, 2.35 and 2.5 Å, and to H within 2.45, 2.2 and 2.25. A bond to O is broken or made if it passes that by 0.15 Å on both sides. Coordinates are in Å from the O, the vacant site, the H or the middle of two H.", "film's_making": "The film is modelled by 8 cubic, periodic and stoichiometric cells of 154 atoms, with no surface and no hydrogen of their own. A learned potential cooled each from a melt, at 10 K/ps from 1,900 to 700 K, at no pressure. r²SCAN relaxed the cells to zero pressure, though a cube keeps a shear stress of about 1 GPa, and aged them: it put a vacancy (neutral, and +2) or a proton at each O, or a hydride beside each metal atom, relaxed, undid that and relaxed again, and kept any form that was over 0.04 eV lower with no O–O or metal–metal bond. A wider search can still find lower ones. A sputtered or ALD film isn't made so, and its structure may differ.", "known_errors": "At 34 sites r²SCAN's search was repeated with twice the effort and another seed. Of their 50 lowest barriers, 37 stayed within 0.05 eV. The rest moved by a median of 24%, and three several-fold, mostly as the defect began in another form. At the full cutoff and with opposite finite differences, 12 hops' r²SCAN prefactors moved by 0.08 of a decade (root mean square; 20%), but the harmonic approximation itself wasn't tested. Converged again in cells eight times as large, in r²SCAN at the lower cutoff, 61 barriers moved by 0.10 eV (root mean square; 12% of their mean), and most where the defect rearranges the film widely. Nine more had saddles whose filled level lay over r²SCAN's conduction edge or within 0.3 eV of it, and at least four of those ionised. Even with their electrons kept at the defect, the nine fell by 25% on average (17% in HSE06 at those structures), and two by over 75%. At the same structures, 31 r²SCAN barriers differed in VASP by 0.05 eV (root mean square; 6%). Against the RPA at the same structures, 36 barriers of defects with H were on average 12% lower in r²SCAN, and 7 to 8% in HSE06 and DD-PBE0, while HISS's scattered by 12%. For 24 of bare vacancies, the root mean square difference was 5% in HSE06 and DD-PBE0, 10% in r²SCAN and 14% in HISS.", "lab_check": "We found no measured barrier or rate that is known to be this defect's, so these values are unchecked. Models of films' anneals and transistors' drift that were built on like calculations have missed their tests against measurements.", "cell": {"atoms": "In7 Ga21 Zn42 O84", "side_Å": 12.43, "film's_density_g/cm³": 5.44}, "site": "cell 6, site 96 (In3Zn), an O that was chosen at random, apart from its cell's others", "charges": [{"charge": "+1", "start": {"vacant_O_site_in_the_perfect_film": {"its_metals_(and_how_many_O_each_has)": "In at 2.12 Å (5 O), Zn at 2.15 Å (5 O), In at 2.29 Å (6 O), In at 2.41 Å (6 O)", "Bader_charge_e": -1.3, "electron's_potential_energy_over_the_mean_at_O_eV": 0.44}, "hydrogen_is": "H on metal", "hydrogen": [{"nearest_O_Å": 2.613, "its_metals": "In at 1.86 Å (4 O), In at 2.30 Å (5 O)", "Bader_charge_e": -0.46}]}, "search": "36 relaxations at neighbouring places, 20 NEBs and 22 saddles", "hops": [{"hop": "from H on metal to a hydroxyl", "saddles_on_the_way": 2, "H_moves_Å": [1.17], "film's_change": {"furthest_move": "Zn by 1.38 Å", "move_over_0.5_Å": "1 Zn and 1 O", "bonds_broken": "1 Zn–O", "bonds_made": "1 In–O and 1 Zn–O"}, "saddle": {"its_unstable_mode_moves_most": "H", "hydrogen": [{"nearest_O_Å": 1.431, "next_O_Å": 2.54, "between_those_O_Å": 2.82, "nearest_O's_metals": "Zn at 1.99 Å (4 O), In at 2.17 Å (5 O), In at 2.22 Å (6 O)", "its_metals": "In at 2.04 Å (4 O), In at 2.38 Å (6 O)", "Bader_charge_e": -0.01}], "atoms_within_3.5_Å_of_the_moving_H_xyz": "H 0.00 0.00 0.00; O 0.02 1.13 -0.87; In 0.61 -1.51 1.24; In 2.14 0.48 -0.94; O -1.94 1.19 1.15; In -0.59 0.02 -2.64; Zn -2.72 -0.17 -0.10; Zn -0.99 2.57 0.07; O 2.68 -0.79 0.65; O 1.47 -0.48 -2.64; In -1.13 0.50 2.97; O -1.06 -2.90 1.12; O 0.77 1.60 2.86; O 2.65 2.14 0.65; O 0.30 -1.00 3.31; O -2.67 0.26 -2.21", "imaginary_wavenumber_cm⁻¹": 1223}, "end": {"hydrogen_is": "a hydroxyl", "hydrogen": [{"nearest_O_Å": 0.986, "next_O_Å": 2.24, "between_those_O_Å": 2.8, "nearest_O's_metals": "Zn at 2.08 Å (4 O), In at 2.28 Å (5 O), In at 2.36 Å (6 O)", "Bader_charge_e": 0.51}], "trapped_electrons": {"of_the_highest_filled_level": "In with 4 O has 22% (and gains 0.78 e)"}}, "end_over_the_start_eV": {"r²SCAN": 0.28, "HSE06": 0.25, "DD-PBE0": 0.31, "HISS": 0.5, "HSE06, relaxed": 0.25}, "barrier_eV": {"r²SCAN": 0.94, "HSE06": 1.0, "DD-PBE0": 1.04, "HISS": 1.21, "HSE06, relaxed": 1.0}, "barrier's_range_across_methods": {"eV": 0.27, "percent_of_their_mean": 26}, "zero-point_change_eV": -0.04, "rates": {"100 °C": {"prefactor_THz": 21.0, "log10_of_the_rate_per_second": {"r²SCAN": 0.6, "HSE06": -0.1, "DD-PBE0": -0.8, "HISS": -3.0, "HSE06, relaxed": -0.2}, "range_in_decades": 3.6, "H's_rate_over_D's": 3.1}, "250 °C": {"prefactor_THz": 8.8, "log10_of_the_rate_per_second": {"r²SCAN": 3.9, "HSE06": 3.3, "DD-PBE0": 2.9, "HISS": 1.3, "HSE06, relaxed": 3.3}, "range_in_decades": 2.6, "H's_rate_over_D's": 2.0}, "400 °C": {"prefactor_THz": 6.4, "log10_of_the_rate_per_second": {"r²SCAN": 5.8, "HSE06": 5.3, "DD-PBE0": 5.0, "HISS": 3.7, "HSE06, relaxed": 5.3}, "range_in_decades": 2.0, "H's_rate_over_D's": 1.7}}}, {"hop": "from H on metal to a hydroxyl", "saddles_on_the_way": 1, "H_moves_Å": [2.57], "film's_change": {"furthest_move": "Zn by 0.47 Å", "bonds_broken": "1 Zn–O", "bonds_made": "1 In–O"}, "saddle": {"its_unstable_mode_moves_most": "H", "hydrogen": [{"nearest_O_Å": 1.467, "its_metals": "In at 1.95 Å (4 O), In at 2.39 Å (5 O)", "Bader_charge_e": -0.05}], "atoms_within_3.5_Å_of_the_moving_H_xyz": "H 0.00 0.00 0.00; O 0.62 0.40 -1.27; In 0.03 -0.40 1.91; In 1.45 1.90 -0.08; In -1.19 1.31 -1.89; O 2.08 0.57 1.44; O -1.82 -0.89 -2.01; In -1.84 -2.18 -0.20; O 0.16 -2.96 -0.22; O -1.69 -1.75 1.83; O -0.41 3.05 -0.68; Zn 2.30 -0.73 -2.14", "imaginary_wavenumber_cm⁻¹": 1112}, "end": {"hydrogen_is": "a hydroxyl", "hydrogen": [{"nearest_O_Å": 0.971, "next_O_Å": 2.25, "between_those_O_Å": 2.86, "nearest_O's_metals": "In at 2.16 Å (5 O), In at 2.18 Å (5 O), Zn at 2.37 Å (5 O)", "Bader_charge_e": 0.58}], "trapped_electrons": {"of_the_highest_filled_level": "In with 4 O has 21% (and gains 0.70 e), In with 5 O has 9% (and gains 0.22 e)", "closest_of_those_metals": "In–In at 3.07 Å, against 3.28 in the perfect film"}}, "end_over_the_start_eV": {"r²SCAN": -0.02, "HSE06": -0.05, "DD-PBE0": -0.01, "HISS": 0.09}, "barrier_eV": {"r²SCAN": 1.03, "HSE06": 1.07, "DD-PBE0": 1.13, "HISS": 1.26, "HSE06, relaxed": 1.08}, "barrier's_range_across_methods": {"eV": 0.24, "percent_of_their_mean": 21}, "zero-point_change_eV": -0.05, "rates": {"100 °C": {"prefactor_THz": 490.0, "log10_of_the_rate_per_second": {"r²SCAN": 0.8, "HSE06": 0.2, "DD-PBE0": -0.5, "HISS": -2.4, "HSE06, relaxed": 0.1}, "range_in_decades": 3.2, "H's_rate_over_D's": 2.6}, "250 °C": {"prefactor_THz": 250.0, "log10_of_the_rate_per_second": {"r²SCAN": 4.5, "HSE06": 4.1, "DD-PBE0": 3.6, "HISS": 2.2, "HSE06, relaxed": 4.0}, "range_in_decades": 2.3, "H's_rate_over_D's": 1.8}, "400 °C": {"prefactor_THz": 190.0, "log10_of_the_rate_per_second": {"r²SCAN": 6.6, "HSE06": 6.2, "DD-PBE0": 5.9, "HISS": 4.8, "HSE06, relaxed": 6.2}, "range_in_decades": 1.8, "H's_rate_over_D's": 1.6}}, "notes": ["At the end, relaxing in HSE06 led to another structure, with a move of 0.8 Å, so that has no value."]}, {"hop": "H moves among the metals", "saddles_on_the_way": 1, "H_moves_Å": [4.65], "film's_change": {"furthest_move": "O by 1.36 Å", "move_over_0.5_Å": "1 O, 2 Zn and 1 Ga", "bonds_broken": "1 Ga–O and 4 Zn–O", "bonds_made": "1 Ga–O and 1 Zn–O"}, "saddle": {"its_unstable_mode_moves_most": "H", "hydrogen": [{"nearest_O_Å": 2.345, "its_metals": "Zn at 1.61 Å (3 O), Zn at 2.24 Å (4 O)", "Bader_charge_e": -0.42}], "atoms_within_3.5_Å_of_the_moving_H_xyz": "H 0.00 0.00 0.00; Zn 1.00 1.03 0.74; Zn 0.13 -1.67 1.48; O -0.11 -1.09 -2.08; O 0.77 0.00 2.45; In 1.92 -1.02 -1.59; O -1.74 -1.01 1.80; O 2.68 0.70 -0.32; Zn -1.93 -0.42 -2.18; Zn -3.03 -0.63 0.37; O 0.42 2.92 1.09; Ga -0.57 -2.76 -1.39; Zn -1.08 0.41 3.02; O -2.41 -2.03 -0.91; O -0.41 -3.28 0.41", "imaginary_wavenumber_cm⁻¹": 222}, "end": {"hydrogen_is": "H on metal", "hydrogen": [{"nearest_O_Å": 2.465, "its_metals": "Zn at 1.71 Å (3 O), Ga at 1.91 Å (4 O)", "Bader_charge_e": -0.47}]}, "end_over_the_start_eV": {"r²SCAN": 0.91, "HSE06": 0.96, "DD-PBE0": 0.97, "HISS": 0.96, "HSE06, relaxed": 0.95}, "barrier_eV": {"r²SCAN": 1.41, "HSE06": 1.47, "DD-PBE0": 1.48, "HISS": 1.46, "HSE06, relaxed": 1.46}, "barrier's_range_across_methods": {"eV": 0.07, "percent_of_their_mean": 5}, "zero-point_change_eV": 0.0, "rates": {"100 °C": {"prefactor_THz": 48.0, "log10_of_the_rate_per_second": {"r²SCAN": -5.4, "HSE06": -6.1, "DD-PBE0": -6.3, "HISS": -6.0, "HSE06, relaxed": -6.0}, "range_in_decades": 0.9, "H's_rate_over_D's": 1.2}, "250 °C": {"prefactor_THz": 59.0, "log10_of_the_rate_per_second": {"r²SCAN": 0.2, "HSE06": -0.4, "DD-PBE0": -0.5, "HISS": -0.3, "HSE06, relaxed": -0.3}, "range_in_decades": 0.7, "H's_rate_over_D's": 1.2}, "400 °C": {"prefactor_THz": 66.0, "log10_of_the_rate_per_second": {"r²SCAN": 3.3, "HSE06": 2.8, "DD-PBE0": 2.8, "HISS": 2.9, "HSE06, relaxed": 2.9}, "range_in_decades": 0.5, "H's_rate_over_D's": 1.2}}}]}], "note_on_the_runs": "A run of rough relaxations has up to four, with the time of all and the steps of the longest.", "run_times": ["rough r²SCAN relaxations of a search, in our DFT code, 9 runs (154 atoms): 284 to 571 s each on 8 vCPUs (AMD EPYC).", "rough r²SCAN bands, with their saddles and descents, in our DFT code, 20 runs (154 atoms): 131 to 1,328 s each on 8 vCPUs (AMD EPYC).", "r²SCAN saddle search and single point, in our DFT code, 3 runs (154 atoms): 260 to 295 s each on 8 vCPUs (AMD EPYC).", "single points in HSE06, DD-PBE0, HISS, with the search for lower states, in our DFT code, 6 runs (154 atoms): 36 to 54 s each on one H200.", "HSE06 saddle search and single point, in our DFT code, 3 runs (154 atoms): 24 to 25 s each on one H200.", "r²SCAN relaxation and single point, in our DFT code, 3 runs (154 atoms): 175 to 201 s each on 8 vCPUs (AMD EPYC).", "HSE06 relaxation and single point, in our DFT code, 3 runs (154 atoms): 22 to 35 s each on one H200.", "the whole cell's rough r²SCAN force constants, by finite differences, in our DFT code, 4 runs (154 atoms): 137 to 179 s each on one H200."]}